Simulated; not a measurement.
{"material": "I4/m Ti₅Te₄(110) on C2/c SnNb₂O₆(100)", "family": "metals on semiconductors and insulators", "design": {"substrate": "SnNb2O6", "film": "Ti5Te4", "fit": 1}, "method": "One abrupt interface between two stoichiometric slabs in vacuum, at 0 K, with the film strained to the substrate. Indices are on the axes of each space group's standard setting. Each crystal was relaxed beforehand in r²SCAN+rVV10 in VASP. The learned potential PET-MAD ranked its faces and endings, and with D3 chose the arrangement, and but for magnetic metals and some other magnets set the film's thinning and inner displacements and each slab's far face, which DFT holds as they are. r²SCAN+rVV10 in our DFT code (PAW, 480 eV, dipole correction) relaxed up to 6 Å on each side of the interface, and the same atoms of each slab alone, for up to three pairs of endings. The values are those of the pair with the highest work of separation less the cost of its two cuts, which is the potential's less what the bare slabs gain in DFT. Band edges are those of the unstrained bulk crystals in HSE06, plus any spin–orbit shift from r²SCAN in VASP, lined up by the atoms' potentials in each slab's middle, and followed to the interface along any field there.", "check_against_measurements": {"summary": "The barriers were compared with published measurements on 249 pairs, whatever face was measured and with a pair's two barriers related by its measured gap, and were 0.45 eV off for electrons and 0.53 for holes (root mean square), with the largest misses on wide gaps. Their differences between two substrates under one metal beat predicting none, though for electrons only narrowly without the gaps of over 5 eV, but those between two metals on one substrate didn't: they were 0.44 eV off against 0.38, though 70% of those measured at 0.2 eV or more had the right sign. The works were compared with those of 62 pairs, mostly from liquid drops on ceramics or glass and then raised by 28% (the median by which the solid metals' calculated surface energies exceed their liquids' measured surface tensions), and were 0.76 J/m² too high on average, most of all on nitrides, SiC and diamond, and their differences were worse than predicting none (1.04 against 0.54 J/m²). The dipole is unchecked. Where two metals' barriers were calculated to differ by 0.65 eV or more, the measured difference was typically a third of that, so a ranking of metals is the calculation's, and may not hold in real contacts. The 25 electron barriers that were calculated at 0.6 eV or less, with 1.5 eV or more for holes, were 0.5 eV too low on average. About a fifth of the library was added after this comparison: most of its magnets, ordered alloys and semimetals, every crystal of over 24 atoms, and those with Pr, Nd or a noble gas. Eleven electron barriers with those metals, seven of them Cr's, were then 0.77 eV off, or 0.43 without Cr on BN, which was 2.2 eV too low. Three more were stopped unfinished.", "properties": {"electron barrier": {"bar": "missed, with an error in a change of substrate of 0.63 eV, against a bar of 0.40 and 1.31 for predicting no change", "least_change_taken_as_resolved": "0.65 eV"}, "hole barrier": {"bar": "missed, with an error in a change of substrate of 0.80 eV, against a bar of 0.40 and 1.71 for predicting no change", "least_change_taken_as_resolved": "0.8 eV"}}, "failed": {"a barrier's change between two metals on one substrate": "an error of 0.44 eV, against a bar of 0.40 and 0.38 for predicting no change", "work of separation": "an error in a change of 1.04 J/m², against a bar of 0.45 and 0.54 for predicting no change"}}, "known_limit": "Against measurements of liquid metals on crystals with a gap, this method's works of separation did worse than predicting no change. They are those of ideal, clean faces, and can be many times the measured ones, above all on diamond, SiC and nitrides. Our DFT code often warns that a k-mesh, which is shifted off Γ, lacks the crystal's symmetry. For 107 bulk crystals with that warning, the HSE06 gaps were within 0.1 eV of VASP's. Its effect on the slabs is untested.", "warnings": ["Nothing tests how far the two crystals would react in time, or whether this interface could be grown. Other faces, endings or oxygen contents can give very different values."], "caution": "Some of these results are doubtful; see the notes after them.", "substrate": {"formula": "SnNb2O6", "space_group": "C2/c", "lattice_lengths_A": [17.081, 4.876, 5.55], "face": "(100)", "cells_in_the_ending": 1, "outer_planes_before_relaxing": "Sn, O₂ at 1.2 Å, O₂ at 2.4 Å, Nb₂ at 2.9 Å (the cut goes through a plane of Sn₂, and leaves it partly filled, with Sn)", "on_the_relaxed_bare_face": "each element's outermost atom lies at a depth of 0.0 Å for Sn, 0.8 Å for O and 2.4 Å for Nb", "hse06_gap_eV": 2.48, "r2scan_rvv10_gap_without_spin_orbit_coupling_eV": 1.91, "spin_orbit_coupling_included": true, "bare_ionisation_energy_eV": 5.58, "bare_electron_affinity_eV": 3.09}, "film": {"formula": "Ti5Te4", "space_group": "I4/m", "lattice_lengths_A": [10.152, 10.152, 3.738], "face": "(110)", "cells_in_the_ending": 1, "outer_planes_before_relaxing": "TiTe, Te at 0.8 Å, Ti at 2.0 Å, Ti at 2.4 Å", "on_the_relaxed_bare_face": "each element's outermost atom lies at a depth of 0.0 Å for Te and 0.6 Å for Ti", "note": "The lattice lengths are the unstrained crystal's, and the bare levels the strained film's.", "bare_work_function_eV": 3.81}, "fit": "3 cells of Ti₅Te₄(110) on 3 of SnNb₂O₆(100), with [1-1-1] along [011], in 81.2 Å² and 216 atoms; the film is strained by +3.1% and −2.2% in the plane and −0.1% along its normal", "values": {"electron_barrier_eV": 0.54, "hole_barrier_eV": 1.94, "work_of_separation_J_per_m2": 0.33, "shortest_distance_across_A": 3.04, "interface_dipole_eV": 0.18}, "standard_errors": {}, "definitions": {"electron_barrier_eV": "The substrate's conduction edge less the Fermi level.", "hole_barrier_eV": "The Fermi level less the substrate's valence edge.", "work_of_separation_J_per_m2": "The energy to part the interface into two relaxed slabs, with the film still strained.", "shortest_distance_across_A": "The shortest distance between an atom of the substrate and one of the film.", "interface_dipole_eV": "How far joining raises the film's levels against the substrate's, from where a common vacuum level puts them."}, "search": ["the learned potential PET-MAD, with D3's dispersion, relaxed 32 placings, and has a work of separation of 0.46 J/m² for this one", "SnNb₂O₆ ends, before relaxing and in one cell of its face, in Sn, O₂ at 1.2 Å, O₂ at 2.4 Å, Nb₂ at 2.9 Å (the cut goes through a plane of Sn₂, and leaves it partly filled, with Sn)", "Ti₅Te₄ ends, before relaxing and in one cell of its face, in TiTe, Te at 0.8 Å, Ti at 2.0 Å, Ti at 2.4 Å"], "other_endings": [], "bonding": "shortest distance across 3.04 Å (Ti–Sn, the film's atom first); contacts within 1.17 times their covalent radii and 0.7 Å of both atoms' shortest: Ti–Sn 2.5 per nm² at 3.04–3.14 Å", "structure": {"cell_A": [[4.876, 5.55, 0.0], [-9.753, 5.55, 0.0], [0.0, 0.0, 53.76]], "symbols": "Sn O O O O Nb Nb O O O O Nb Nb O O O O Sn Sn O O O O Nb Nb O O O O Nb Nb O O O O Sn Sn O O O O Nb Nb O O O O Nb Nb O O O O Sn Sn O O O O Nb Nb O O O O Nb Nb O O O O Sn Sn O O O O Nb Nb O O O O Nb Nb O O O O Sn Sn O O O O Nb Nb O O O O Nb Nb O O O O Sn Sn O O O O Nb Nb O O O O Nb Nb O O O O Sn Sn O O O O Nb Nb O O O O Nb Nb O O O O Sn Sn O O O O Nb Nb O O O O Nb Nb O O O O Sn Te Ti Te Ti Ti Ti Te Ti Te Te Ti Te Ti Ti Ti Te Ti Te Te Ti Te Ti Ti Ti Te Ti Te Te Ti Te Ti Ti Ti Te Ti Te Te Ti Te Ti Ti Ti Te Ti Te Te Ti Te Ti Ti Ti Te Ti Te", "substrate_atoms": 162, "positions_from_the_learned_potential_A": [[-3.87, 6.26, 7.37], [-7.78, 4.57, 8.14], [-2.26, 7.25, 8.26], [-4.77, 8.36, 9.31], [-4.96, 5.7, 9.22], [-3.61, 9.7, 9.78], [-1.34, 7.01, 9.81], [-2.69, 5.94, 10.71], [-2.16, 8.73, 10.68], [-4.62, 9.94, 11.68], [-0.28, 7.15, 11.74], [-3.71, 6.17, 12.58], [-1.17, 8.95, 12.58], [-2.64, 7.6, 13.04], [-7.11, 4.83, 13.04], [-4.49, 5.74, 14.24], [-0.39, 8.52, 14.24], [-1.14, 6.64, 15.47], [-3.74, 9.41, 15.47], [-5.26, 4.76, 16.71], [-4.49, 7.53, 16.71], [-2.24, 8.45, 17.91], [-2.64, 5.67, 17.91], [-6.05, 4.33, 18.37], [-3.71, 7.1, 18.37], [-0.31, 6.14, 19.22], [-4.57, 8.92, 19.22], [-7.01, 4.51, 20.27], [-2.75, 7.28, 20.27], [-1.27, 6.32, 21.12], [-3.61, 9.1, 21.12], [-0.2, 7.75, 21.58], [-4.67, 10.53, 21.58], [-2.05, 5.89, 22.78], [-2.83, 8.67, 22.78], [-3.58, 6.79, 24.01], [-6.17, 4.01, 24.01], [-7.7, 4.91, 25.25], [-2.05, 7.68, 25.25], [-4.67, 8.6, 26.45], [-0.2, 5.82, 26.45], [-3.58, 10.02, 26.9], [-1.28, 7.25, 26.9], [-2.72, 6.29, 27.83], [-2.14, 9.05, 27.76], [-4.58, 10.26, 28.78], [-0.3, 7.45, 28.85], [-3.7, 6.54, 29.74], [-5.93, 3.64, 29.67], [-2.59, 7.93, 30.22], [-7.16, 5.04, 30.17], [-4.33, 6.05, 31.41], [-5.06, 3.42, 31.29], [-3.39, 9.89, 31.97], [-8.75, 6.26, 7.37], [1.97, 4.57, 8.14], [-7.14, 7.25, 8.26], [0.11, 2.81, 9.31], [-0.08, 0.15, 9.22], [1.27, 4.15, 9.78], [-6.22, 7.01, 9.81], [-7.57, 5.94, 10.71], [2.71, 3.18, 10.68], [0.25, 4.39, 11.68], [-5.16, 7.15, 11.74], [-8.58, 6.17, 12.58], [-6.05, 8.95, 12.58], [-7.52, 7.6, 13.04], [2.64, 4.83, 13.04], [-9.37, 5.74, 14.24], [-5.26, 8.52, 14.24], [-6.02, 6.64, 15.47], [1.14, 3.86, 15.47], [-5.26, 10.31, 16.71], [0.39, 1.98, 16.71], [-7.11, 8.45, 17.91], [-7.52, 5.67, 17.91], [3.71, 4.33, 18.37], [1.17, 1.55, 18.37], [-5.18, 6.14, 19.22], [0.31, 3.37, 19.22], [2.75, 4.51, 20.27], [-7.62, 7.28, 20.27], [-6.14, 6.32, 21.12], [1.27, 3.55, 21.12], [-5.08, 7.75, 21.58], [0.2, 4.98, 21.58], [-6.93, 5.89, 22.78], [2.05, 3.12, 22.78], [-8.46, 6.79, 24.01], [-6.17, 9.56, 24.01], [2.05, 4.91, 25.25], [-6.93, 7.68, 25.25], [0.2, 3.05, 26.45], [-5.08, 5.82, 26.45], [1.27, 4.47, 26.9], [-6.15, 7.26, 26.89], [-7.59, 6.28, 27.79], [2.73, 3.48, 27.76], [0.27, 4.67, 28.79], [-5.2, 7.44, 28.85], [-8.56, 6.54, 29.68], [-5.93, 9.22, 29.62], [-7.56, 7.99, 30.27], [2.6, 4.98, 30.25], [-9.29, 6.04, 31.28], [-5.06, 8.88, 31.2], [1.42, 4.0, 31.84], [1.0, 6.26, 7.37], [-2.9, 4.57, 8.14], [-2.26, 1.7, 8.26], [-4.77, 2.81, 9.31], [-0.08, 5.7, 9.22], [-3.61, 4.15, 9.78], [-1.34, 1.46, 9.81], [2.19, 5.94, 10.71], [-2.16, 3.18, 10.68], [-4.62, 4.39, 11.68], [-0.28, 1.6, 11.74], [1.17, 6.17, 12.58], [-1.17, 3.4, 12.58], [-2.64, 2.05, 13.04], [-2.24, 4.83, 13.04], [0.39, 5.74, 14.24], [-0.39, 2.97, 14.24], [-1.14, 1.09, 15.47], [-3.74, 3.86, 15.47], [-0.39, 4.76, 16.71], [0.39, 7.53, 16.71], [-2.24, 2.9, 17.91], [2.24, 5.67, 17.91], [-1.17, 4.33, 18.37], [1.17, 7.1, 18.37], [-0.31, 0.59, 19.22], [-4.57, 3.37, 19.22], [-2.13, 4.51, 20.27], [-2.75, 1.73, 20.27], [-1.27, 0.77, 21.12], [-3.61, 3.55, 21.12], [-0.2, 2.2, 21.58], [-4.67, 4.98, 21.58], [2.83, 5.89, 22.78], [-2.83, 3.12, 22.78], [1.3, 6.79, 24.01], [-1.3, 4.01, 24.01], [-2.83, 4.91, 25.25], [-2.05, 2.13, 25.25], [-4.67, 3.05, 26.45], [-0.2, 0.27, 26.45], [-3.62, 4.49, 26.9], [-1.28, 1.68, 26.89], [2.17, 6.24, 27.83], [-2.17, 3.48, 27.75], [-4.6, 4.71, 28.81], [-0.31, 1.9, 28.8], [1.19, 6.48, 29.72], [-1.14, 3.66, 29.59], [-2.68, 2.38, 30.23], [-2.33, 5.02, 30.21], [0.51, 5.88, 31.3], [-0.38, 3.28, 31.21], [-3.33, 4.3, 32.01], [0.72, 2.15, 46.39], [-6.47, 8.51, 45.85], [2.62, 5.67, 45.6], [-1.25, 2.43, 44.43], [-5.05, 7.22, 43.9], [-5.59, 10.15, 43.53], [0.31, 1.37, 42.37], [-0.37, 4.07, 41.76], [2.23, 4.95, 41.55], [-0.9, 3.07, 39.22], [1.69, 3.95, 39.01], [-5.49, 10.35, 38.39], [0.42, 1.6, 37.24], [-6.64, 8.2, 36.85], [2.56, 5.58, 36.33], [-1.27, 2.33, 35.14], [1.32, 3.24, 34.78], [-5.84, 9.6, 34.42], [-2.53, 4.0, 46.39], [0.03, 4.81, 45.85], [-0.63, 7.52, 45.6], [-4.5, 4.28, 44.43], [1.45, 3.52, 43.9], [0.91, 6.45, 43.53], [-2.94, 3.22, 42.37], [-3.62, 5.92, 41.76], [-1.02, 6.8, 41.55], [-4.15, 4.92, 39.22], [-1.56, 5.8, 39.01], [1.02, 6.64, 38.4], [-2.8, 3.4, 37.23], [-0.15, 4.48, 36.84], [-0.71, 7.42, 36.39], [-4.59, 4.19, 35.26], [-2.01, 4.96, 34.77], [0.56, 5.93, 34.43], [-5.78, 5.85, 46.39], [-3.22, 6.66, 45.85], [-3.88, 9.37, 45.6], [-7.75, 6.13, 44.43], [-1.8, 5.37, 43.9], [-2.34, 8.3, 43.53], [-6.19, 5.07, 42.37], [-6.87, 7.77, 41.76], [-4.28, 8.65, 41.55], [-7.4, 6.77, 39.22], [-4.81, 7.65, 39.01], [-2.24, 8.49, 38.43], [-6.11, 5.29, 37.27], [-3.38, 6.33, 36.86], [-3.91, 9.24, 36.36], [-7.79, 6.06, 35.18], [-5.2, 6.9, 34.86], [-2.63, 7.65, 34.39]], "relaxed_positions_A": [[-3.87, 6.26, 7.37], [-7.78, 4.57, 8.14], [-2.26, 7.25, 8.26], [-4.77, 8.36, 9.31], [-4.96, 5.7, 9.22], [-3.61, 9.7, 9.78], [-1.34, 7.01, 9.81], [-2.69, 5.94, 10.71], [-2.16, 8.73, 10.68], [-4.62, 9.94, 11.68], [-0.28, 7.15, 11.74], [-3.71, 6.17, 12.58], [-1.17, 8.95, 12.58], [-2.64, 7.6, 13.04], [-7.11, 4.83, 13.04], [-4.49, 5.74, 14.24], [-0.39, 8.52, 14.24], [-1.14, 6.64, 15.47], [-3.74, 9.41, 15.47], [-5.26, 4.76, 16.71], [-4.49, 7.53, 16.71], [-2.24, 8.45, 17.91], [-2.64, 5.67, 17.91], [-6.05, 4.33, 18.37], [-3.71, 7.1, 18.37], [-0.31, 6.14, 19.22], [-4.57, 8.92, 19.22], [-7.01, 4.51, 20.27], [-2.75, 7.28, 20.27], [-1.27, 6.32, 21.12], [-3.61, 9.1, 21.12], [-0.2, 7.75, 21.58], [-4.67, 10.53, 21.58], [-2.05, 5.89, 22.78], [-2.83, 8.67, 22.78], [-3.58, 6.79, 24.01], [-6.17, 4.01, 24.01], [-7.7, 4.91, 25.25], [-2.05, 7.68, 25.25], [-4.67, 8.6, 26.45], [-0.2, 5.82, 26.45], [-3.58, 10.01, 26.91], [-1.27, 7.25, 26.91], [-2.71, 6.27, 27.82], [-2.14, 9.05, 27.76], [-4.59, 10.25, 28.77], [-0.3, 7.45, 28.83], [-3.7, 6.52, 29.72], [-5.94, 3.64, 29.71], [-2.56, 7.89, 30.19], [-7.18, 5.02, 30.2], [-4.36, 6.05, 31.37], [-5.02, 3.41, 31.28], [-3.44, 9.92, 32.08], [-8.75, 6.26, 7.37], [1.97, 4.57, 8.14], [-7.14, 7.25, 8.26], [0.11, 2.81, 9.31], [-0.08, 0.15, 9.22], [1.27, 4.15, 9.78], [-6.22, 7.01, 9.81], [-7.57, 5.94, 10.71], [2.71, 3.18, 10.68], [0.25, 4.39, 11.68], [-5.16, 7.15, 11.74], [-8.58, 6.17, 12.58], [-6.05, 8.95, 12.58], [-7.52, 7.6, 13.04], [2.64, 4.83, 13.04], [-9.37, 5.74, 14.24], [-5.26, 8.52, 14.24], [-6.02, 6.64, 15.47], [1.14, 3.86, 15.47], [-5.26, 10.31, 16.71], [0.39, 1.98, 16.71], [-7.11, 8.45, 17.91], [-7.52, 5.67, 17.91], [3.71, 4.33, 18.37], [1.17, 1.55, 18.37], [-5.18, 6.14, 19.22], [0.31, 3.37, 19.22], [2.75, 4.51, 20.27], [-7.62, 7.28, 20.27], [-6.14, 6.32, 21.12], [1.27, 3.55, 21.12], [-5.08, 7.75, 21.58], [0.2, 4.98, 21.58], [-6.93, 5.89, 22.78], [2.05, 3.12, 22.78], [-8.46, 6.79, 24.01], [-6.17, 9.56, 24.01], [2.05, 4.91, 25.25], [-6.93, 7.68, 25.25], [0.2, 3.05, 26.45], [-5.08, 5.82, 26.45], [1.27, 4.46, 26.91], [-6.15, 7.25, 26.9], [-7.59, 6.27, 27.79], [2.73, 3.48, 27.76], [0.27, 4.66, 28.78], [-5.19, 7.43, 28.82], [-8.57, 6.51, 29.69], [-5.94, 9.2, 29.64], [-7.52, 7.94, 30.25], [2.58, 4.96, 30.26], [-9.33, 6.04, 31.27], [-5.03, 8.87, 31.18], [1.39, 4.04, 31.92], [1.0, 6.26, 7.37], [-2.9, 4.57, 8.14], [-2.26, 1.7, 8.26], [-4.77, 2.81, 9.31], [-0.08, 5.7, 9.22], [-3.61, 4.15, 9.78], [-1.34, 1.46, 9.81], [2.19, 5.94, 10.71], [-2.16, 3.18, 10.68], [-4.62, 4.39, 11.68], [-0.28, 1.6, 11.74], [1.17, 6.17, 12.58], [-1.17, 3.4, 12.58], [-2.64, 2.05, 13.04], [-2.24, 4.83, 13.04], [0.39, 5.74, 14.24], [-0.39, 2.97, 14.24], [-1.14, 1.09, 15.47], [-3.74, 3.86, 15.47], [-0.39, 4.76, 16.71], [0.39, 7.53, 16.71], [-2.24, 2.9, 17.91], [2.24, 5.67, 17.91], [-1.17, 4.33, 18.37], [1.17, 7.1, 18.37], [-0.31, 0.59, 19.22], [-4.57, 3.37, 19.22], [-2.13, 4.51, 20.27], [-2.75, 1.73, 20.27], [-1.27, 0.77, 21.12], [-3.61, 3.55, 21.12], [-0.2, 2.2, 21.58], [-4.67, 4.98, 21.58], [2.83, 5.89, 22.78], [-2.83, 3.12, 22.78], [1.3, 6.79, 24.01], [-1.3, 4.01, 24.01], [-2.83, 4.91, 25.25], [-2.05, 2.13, 25.25], [-4.67, 3.05, 26.45], [-0.2, 0.27, 26.45], [-3.62, 4.48, 26.91], [-1.28, 1.68, 26.9], [2.18, 6.24, 27.82], [-2.17, 3.48, 27.74], [-4.6, 4.69, 28.8], [-0.3, 1.89, 28.78], [1.17, 6.46, 29.71], [-1.15, 3.63, 29.59], [-2.64, 2.33, 30.18], [-2.34, 5.0, 30.22], [0.48, 5.88, 31.29], [-0.35, 3.25, 31.19], [-3.33, 4.36, 32.07], [0.72, 2.17, 46.46], [-6.47, 8.53, 45.92], [2.61, 5.69, 45.67], [-1.25, 2.44, 44.5], [-5.05, 7.23, 43.97], [-5.6, 10.16, 43.6], [0.3, 1.38, 42.44], [-0.38, 4.09, 41.83], [2.22, 4.97, 41.62], [-0.91, 3.08, 39.29], [1.69, 3.96, 39.08], [-5.5, 10.36, 38.44], [0.4, 1.58, 37.34], [-6.68, 8.23, 36.92], [2.58, 5.62, 36.38], [-1.25, 2.35, 35.21], [1.32, 3.27, 34.86], [-5.82, 9.6, 34.5], [-2.53, 4.02, 46.46], [0.03, 4.83, 45.92], [-0.64, 7.54, 45.67], [-4.5, 4.29, 44.5], [1.45, 3.53, 43.97], [0.9, 6.46, 43.6], [-2.95, 3.23, 42.44], [-3.63, 5.94, 41.83], [-1.03, 6.82, 41.62], [-4.16, 4.93, 39.29], [-1.56, 5.81, 39.08], [1.01, 6.64, 38.44], [-2.81, 3.4, 37.29], [-0.17, 4.49, 36.9], [-0.72, 7.5, 36.47], [-4.61, 4.22, 35.33], [-2.03, 4.97, 34.86], [0.53, 5.95, 34.53], [-5.79, 5.87, 46.46], [-3.22, 6.68, 45.92], [-3.89, 9.39, 45.67], [-7.76, 6.14, 44.5], [-1.8, 5.38, 43.97], [-2.35, 8.31, 43.6], [-6.2, 5.08, 42.44], [-6.88, 7.79, 41.83], [-4.28, 8.67, 41.62], [-7.41, 6.78, 39.29], [-4.82, 7.66, 39.08], [-2.25, 8.5, 38.51], [-6.14, 5.28, 37.35], [-3.37, 6.33, 36.93], [-3.87, 9.31, 36.44], [-7.8, 6.1, 35.27], [-5.22, 6.93, 35.02], [-2.64, 7.65, 34.48]], "largest_force_eV_per_A": 0.036}, "notes_on_the_results": {"warnings": ["SnNb₂O₆'s bare levels, and so the dipole, are those of its partly filled plane, and may be far from a real surface's. So may the line-up, where the crystals hardly bond."]}, "run_times": ["structure search with the learned potential PET-MAD and D3 (216 atoms): 389 s on 16 vCPUs (AMD EPYC).", "r²SCAN+rVV10 potentials and edges of a bulk crystal in our DFT code (18 atoms): 25 s on 16 vCPUs (Intel Xeon).", "HSE06 band edges of a bulk crystal in our DFT code (18 atoms): 12 s on 60 vCPUs (AMD EPYC).", "r²SCAN+rVV10 relaxation of a slab in our DFT code, 3 runs (54 to 216 atoms): 53 to 776 s each on 16 vCPUs (AMD EPYC, Intel Xeon).", "r²SCAN+rVV10 single point of a slab in our DFT code, 2 runs (162 to 216 atoms): 195 to 457 s each on 60 vCPUs (Intel Xeon).", "r²SCAN+rVV10 single point of a slab in our DFT code (54 atoms): 87 s on 16 vCPUs (Intel Xeon)."]}